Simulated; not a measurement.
{"series": "Paramagnetic defects on a site of Ga in zinc-blende GaP, at the charge -2", "what_changes": "what is there (a small v is a vacancy)", "about": "These values are gathered from the members' own records, and the series may have further members that aren't given here. A pair of members is compared in the methods that have both. The methods disagree on it if two put it in opposite orders, each by more than any stated margin, and it's otherwise too close to tell if one is within that margin. Signs are counted likewise. A percentage is null where the mean size is within the margin. Agreement between methods doesn't show that they're right.", "quantities": [{"quantity": "the principal hyperfine coupling of ⁶⁹Ga, for the shell and along the axis where it's largest in HSE06, in MHz", "methods_and_checks": ["These are calculated by DFT in VASP, in HSE06, a dielectric-dependent PBE0, r²SCAN and PBEsol, all at HSE06's static structure, with no spin–orbit coupling. Even in the hybrids, a small isotropic part can be off by tens of per cent or more for that reason, as each record's tests on radicals show. Each cell has one k-point. For the same spin density a coupling goes as 1/S. Against measured couplings, HSE06's median error in size was 7% for nuclei other than transition-metal guests' own, which passed our check, and 39% for those, which missed it: d³ and d⁵ ions were too small, and the d⁷ and d⁸ ions of Co, Ni and Cu too large."], "members": [{"member": "Cr_Ga, S = 5/2", "HSE06": 35.7, "DD-PBE0": 39.4, "r²SCAN": 41.8, "PBEsol": 41.5}, {"member": "Ir_Ga, S = 1", "note": "the PAW file's error in its metal's a is large", "HSE06": 95.6, "DD-PBE0": 95.4, "r²SCAN": 99.5, "PBEsol": 91.8}, {"member": "Ni_Ga, S = 1/2", "note": "its one k-point may be rough; the PAW file's error in its metal's a is large. In PBEsol this coupling differs between the one k-point and a mesh by 14% of the larger.", "HSE06": 63.5, "DD-PBE0": 75.9, "r²SCAN": 77.6, "PBEsol": 81.6}, {"member": "Os_Ga, S = 3/2", "note": "the PAW file's error in its metal's a is large", "HSE06": 70.1, "DD-PBE0": 72.6, "r²SCAN": 74.3, "PBEsol": 70.8}, {"member": "Pd_Ga, S = 1/2", "HSE06": 94.2, "DD-PBE0": 94.8, "r²SCAN": 95.3, "PBEsol": 93.6}, {"member": "Pt_Ga, S = 1/2", "note": "the PAW file's error in its metal's a is large", "HSE06": 128.0, "DD-PBE0": 127.0, "r²SCAN": 130.0, "PBEsol": 123.0}, {"member": "Ru_Ga, S = 3/2", "HSE06": 49.3, "DD-PBE0": 53.7, "r²SCAN": 52.6, "PBEsol": 55.6}, {"member": "v_Ga, S = 1/2", "HSE06": -46.6, "DD-PBE0": -37.9, "r²SCAN": -39.3, "PBEsol": -25.1}], "agreement": {"margin": 1.0, "all methods": {"on_each_member's_sign": {"agree": 8, "disagree": 0}, "on_each_pair's_order": {"agree": 26, "disagree": 2}}, "DD-PBE0 against HSE06": {"on_each_member's_sign": {"agree": 8, "disagree": 0}, "on_each_pair's_order": {"agree": 26, "disagree": 1, "too_close_to_tell": 1}, "mean_difference": 3.89, "mean_absolute_difference_as_percent_of_the_mean_size": 5.7, "mean_absolute_difference_in_changes_between_members_as_percent_of_their_mean_size": 9.1}, "r²SCAN against HSE06": {"on_each_member's_sign": {"agree": 8, "disagree": 0}, "on_each_pair's_order": {"agree": 27, "disagree": 1}, "mean_difference": 5.25, "mean_absolute_difference_as_percent_of_the_mean_size": 7.2, "mean_absolute_difference_in_changes_between_members_as_percent_of_their_mean_size": 7.6}, "PBEsol against HSE06": {"on_each_member's_sign": {"agree": 8, "disagree": 0}, "on_each_pair's_order": {"agree": 26, "disagree": 2}, "mean_difference": 5.37, "mean_absolute_difference_as_percent_of_the_mean_size": 10.6, "mean_absolute_difference_in_changes_between_members_as_percent_of_their_mean_size": 19.3}}}, {"quantity": "the principal hyperfine coupling of ³¹P, for the shell and along the axis where it's largest in HSE06, in MHz", "methods_and_checks": ["These are calculated by DFT in VASP, in HSE06, a dielectric-dependent PBE0, r²SCAN and PBEsol, all at HSE06's static structure, with no spin–orbit coupling. Even in the hybrids, a small isotropic part can be off by tens of per cent or more for that reason, as each record's tests on radicals show. Each cell has one k-point. For the same spin density a coupling goes as 1/S. Against measured couplings, HSE06's median error in size was 7% for nuclei other than transition-metal guests' own, which passed our check, and 39% for those, which missed it: d³ and d⁵ ions were too small, and the d⁷ and d⁸ ions of Co, Ni and Cu too large."], "members": [{"member": "Cr_Ga, S = 5/2", "HSE06": -42.5, "DD-PBE0": -35.9, "r²SCAN": -38.3, "PBEsol": -30.8}, {"member": "Ir_Ga, S = 1", "note": "the PAW file's error in its metal's a is large", "HSE06": 136.0, "DD-PBE0": 135.0, "r²SCAN": 144.0, "PBEsol": 131.0}, {"member": "Ni_Ga, S = 1/2", "note": "its one k-point may be rough; the PAW file's error in its metal's a is large. In PBEsol this coupling differs between the one k-point and a mesh by 12% of the larger.", "HSE06": 175.0, "DD-PBE0": 275.0, "r²SCAN": 288.0, "PBEsol": 343.0}, {"member": "Os_Ga, S = 3/2", "note": "the PAW file's error in its metal's a is large", "HSE06": 37.3, "DD-PBE0": 40.3, "r²SCAN": 41.4, "PBEsol": 44.9}, {"member": "Pd_Ga, S = 1/2", "HSE06": 536.0, "DD-PBE0": 495.0, "r²SCAN": 533.0, "PBEsol": 450.0}, {"member": "Pt_Ga, S = 1/2", "note": "the PAW file's error in its metal's a is large", "HSE06": 544.0, "DD-PBE0": 506.0, "r²SCAN": 542.0, "PBEsol": 464.0}, {"member": "Ru_Ga, S = 3/2", "HSE06": 37.2, "DD-PBE0": 44.8, "r²SCAN": 47.7, "PBEsol": 50.2}, {"member": "v_Ga, S = 1/2", "HSE06": 914.0, "DD-PBE0": 793.0, "r²SCAN": 928.0, "PBEsol": 681.0}], "agreement": {"margin": 1.0, "all methods": {"on_each_member's_sign": {"agree": 8, "disagree": 0}, "on_each_pair's_order": {"agree": 27, "disagree": 0, "too_close_to_tell": 1}}, "DD-PBE0 against HSE06": {"on_each_member's_sign": {"agree": 8, "disagree": 0}, "on_each_pair's_order": {"agree": 27, "disagree": 0, "too_close_to_tell": 1}, "mean_difference": -10.5, "mean_absolute_difference_as_percent_of_the_mean_size": 13.1, "mean_absolute_difference_in_changes_between_members_as_percent_of_their_mean_size": 17.9}, "r²SCAN against HSE06": {"on_each_member's_sign": {"agree": 8, "disagree": 0}, "on_each_pair's_order": {"agree": 27, "disagree": 0, "too_close_to_tell": 1}, "mean_difference": 18.6, "mean_absolute_difference_as_percent_of_the_mean_size": 6.6, "mean_absolute_difference_in_changes_between_members_as_percent_of_their_mean_size": 8.5}, "PBEsol against HSE06": {"on_each_member's_sign": {"agree": 8, "disagree": 0}, "on_each_pair's_order": {"agree": 27, "disagree": 0, "too_close_to_tell": 1}, "mean_difference": -25.5, "mean_absolute_difference_as_percent_of_the_mean_size": 25.0, "mean_absolute_difference_in_changes_between_members_as_percent_of_their_mean_size": 33.3}}}]}